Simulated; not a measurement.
{"subject": "Diffusion of the Sc interstitial along the Σ5 (210)[001] symmetric tilt boundary of Al3Sc (L12)", "series": ["Interstitials diffusing along the Σ5 (210)[001] symmetric tilt boundary of Al3Sc (L12), in which the moving element changes", "Diffusion of the Sc interstitial along grain boundaries of Al3Sc (L12), in which the boundary changes"], "method": "Plane-wave PAW r²SCAN, at a cutoff of 330 eV, with no spin–orbit coupling, zero-point energy, tunnelling or entropy. The periodic cell has 168 sites and one defect, 9.1 Å from its images. Its size is fixed, as are the atoms at its second boundary, 13.2 Å away. The perfect crystal's cell has 108 sites, and meshes that are about as dense. A learned potential proposed the defect's forms and the hops between them, some of several atoms at once, within about 4.5 Å of the boundary. An optimiser of ours then relaxed on r²SCAN's forces the forms that might be lowest, and the forms and saddles of the lowest routes, aiming at 0.03 eV/Å, on 3 k-points and with a Gaussian smearing of 0.25 eV. Those runs had no spin. Hops in which atoms pass from site to site in a ring round the cell, or that take an antisite about half its width from the rest of the defect, were left out. Each relaxed hop was traced from end to end, in steps that move no atom by more than about 1 Å, so a short one may have no points but its ends and its top. No frequencies were calculated. Each energy is a single point on 18 k-points, with a search for lower electronic states, extrapolated from a smearing of 0.15 eV. There the program solves a few k-points and interpolates to the rest, and the search's trials take a coarser mesh. The other methods are such single points on r²SCAN's deciding structures, on 18 k-points, scaled to their own volume of Al3Sc: PBEsol (300 eV, lengths × 0.9961) and RPBE (300 eV, lengths × 1.0128). Lengths, charges and moments are r²SCAN's. A route is a chain of hops that carries the defect on without end, at least partly along the named direction, and its migration barrier is its highest point over that defect's lowest form. Forms with Sc on the other element's site, beside an extra atom of that, were sought too, and a barrier counts from one if it's lowest. Hops to them weren't sought systematically, though any that turned up count, and that atom wasn't followed away. The clean boundary has the crystal's composition, and a strongly bound defect may mean that a real one doesn't. Each migration barrier counts from the lowest state in its own cell, so where the boundary binds the mover it can have a higher one than the crystal and still carry more.", "known_errors": "In random cases without a gap, a second search, twice as hard and on another potential, changed the easiest direction's value by 0.03 eV on average (2% of the mean value), and by over 0.1 eV in 4 of 32, and the other direction's by 0.02 eV on average (1% of the mean value), and by over 0.1 eV in 3 of 32. In tests, mostly of metals' grain boundaries, a new search in a cell of about twice the area changed the easiest direction's value by 0.15 eV on average (8% of the mean value), and by over 0.1 eV in 7 of 12, and the other direction's by 0.13 eV on average (6% of the mean value), and by over 0.1 eV in 3 of 11. One ordered boundary or interface at 0 K isn't a real one, which is more disordered and has many routes.", "lab_check": "Too few measurements could be compared to pass or fail our migration barriers in conducting compounds. The mean error of r²SCAN was 1.56 eV for 3 loosely measured activation energies of guests in films of TiN (205% of their size, with all of ours too high). Such measurements disagree widely, and a film may have open gaps between its grains.", "clean_boundary": {"method": "r²SCAN", "crystal": "L12", "sigma": 5, "disorientation_deg": 36.87, "energy_J_m2": 0.9, "excess_volume_A": 0.41, "work_of_separation_J_m2": 2.28, "roomiest_hole_radius_A": 2.34, "roomiest_hole_radius_in_the_bulk_A": 2.04, "repeat_in_coincidence_cells": 1, "found_by": "A search of 1,721 trials on interatomic potentials, ranked by the learned PET-MAD, varied the grains' slide, the boundary's number of atoms and its repeat, at the crystal's composition. r²SCAN relaxed the lowest candidates, and this is the lowest of those that ended soundly, or the simplest that ties with it. Another form lies within 3% of its energy."}, "doubts": ["Some of these results are doubtful; see the notes after them."], "in_the_perfect_crystal": [{"defect": "the Sc interstitial", "searched": {"PET-MAD": {"starts": 156, "forms": 12, "paths": 297}, "r²SCAN": {"forms": 9, "paths": 2, "further_tops_looked_at": 6}}, "forms": [{"form": "A", "antisites": ["Sc on Al"], "atoms_between_sites": ["Al", "Al"], "Sc_atom_farthest_off_a_site": {"neighbours_A": {"Al": [2.83, 2.94, 2.94, 2.95, 2.95, 2.96, 2.96, 2.96, 2.97], "Sc": [3.01, 3.01, 3.02, 3.02]}, "next_atom_beyond_those_A": 4.12, "Voronoi_volume_A3": 17.9, "from_the_nearest_Sc_site_A": 2.89}, "host_atoms_well_off_their_sites": 2, "over_the_lowest_form_eV": {"r²SCAN": 0.0}}, {"form": "B", "antisites": ["Sc on Al"], "atoms_between_sites": ["Al"], "Sc_atom_farthest_off_a_site": {"neighbours_A": {"Al": [2.92, 2.92, 2.92, 2.92, 2.92, 2.92, 2.92, 2.92], "Sc": [3.0, 3.01, 3.01, 3.01]}, "next_atom_beyond_those_A": 3.55, "Voronoi_volume_A3": 18.0, "from_the_nearest_Sc_site_A": 2.89}, "host_atoms_well_off_their_sites": 2, "over_the_lowest_form_eV": {"r²SCAN": 0.12}}, {"form": "C", "atoms_between_sites": ["Sc"], "Sc_atom_farthest_off_a_site": {"neighbours_A": {"Al": [2.58, 2.58, 2.58, 2.58, 2.59, 2.59]}, "next_atom_beyond_those_A": 3.45, "Voronoi_volume_A3": 16.3, "from_the_nearest_Sc_site_A": 3.54}, "host_atoms_well_off_their_sites": 1, "over_the_lowest_form_eV": {"r²SCAN": 0.26}}, {"form": "D", "antisites": ["Sc on Al"], "atoms_between_sites": ["Al", "Al"], "Sc_atom_farthest_off_a_site": {"neighbours_A": {"Al": [2.89, 2.89, 2.9, 2.9, 2.9, 2.9, 2.92, 2.93], "Sc": [2.97, 2.97, 2.98, 2.98]}, "next_atom_beyond_those_A": 3.98, "Voronoi_volume_A3": 17.7, "from_the_nearest_Sc_site_A": 2.89}, "host_atoms_well_off_their_sites": 1, "over_the_lowest_form_eV": {"r²SCAN": 0.41}}, {"form": "E", "antisites": ["Sc on Al"], "atoms_between_sites": ["Al", "Al"], "Sc_atom_farthest_off_a_site": {"neighbours_A": {"Al": [2.87, 2.87, 2.88, 2.88, 2.91, 2.91, 2.91, 2.91], "Sc": [2.97, 2.97, 3.0, 3.09]}, "next_atom_beyond_those_A": 4.05, "Voronoi_volume_A3": 17.7, "from_the_nearest_Sc_site_A": 2.87}, "host_atoms_well_off_their_sites": 1, "over_the_lowest_form_eV": {"r²SCAN": 0.45}}, {"form": "F", "antisites": ["Sc on Al"], "atoms_between_sites": ["Al", "Al"], "Sc_atom_farthest_off_a_site": {"neighbours_A": {"Al": [2.83, 2.83, 2.88, 2.88, 2.91, 2.91, 2.91, 2.91], "Sc": [2.94, 2.94, 3.01, 3.02]}, "next_atom_beyond_those_A": 3.96, "Voronoi_volume_A3": 17.5, "from_the_nearest_Sc_site_A": 2.85}, "host_atoms_well_off_their_sites": 1, "over_the_lowest_form_eV": {"r²SCAN": 0.46}}, {"form": "G", "antisites": ["Sc on Al"], "atoms_between_sites": ["Al", "Al"], "Sc_atom_farthest_off_a_site": {"neighbours_A": {"Al": [2.8, 2.86, 2.87, 2.88, 2.89, 2.91, 2.92, 2.96], "Sc": [2.95, 2.96, 3.0, 3.07]}, "next_atom_beyond_those_A": 4.02, "Voronoi_volume_A3": 17.6, "from_the_nearest_Sc_site_A": 2.86}, "host_atoms_well_off_their_sites": 2, "over_the_lowest_form_eV": {"r²SCAN": 0.47}}, {"form": "H", "antisites": ["Sc on Al"], "atoms_between_sites": ["Al", "Al"], "Sc_atom_farthest_off_a_site": {"neighbours_A": {"Al": [2.87, 2.87, 2.9, 2.9, 2.91, 2.91, 2.91, 2.91], "Sc": [2.97, 2.97, 2.97, 2.98]}, "next_atom_beyond_those_A": 4.04, "Voronoi_volume_A3": 17.6, "from_the_nearest_Sc_site_A": 2.88}, "host_atoms_well_off_their_sites": 2, "over_the_lowest_form_eV": {"r²SCAN": 0.49}}], "main_hops": [{"hop": 1, "between_forms": ["A", "F"], "atoms_that_move_A": [["Al", 1.93], ["Al", 1.92], ["Al", 1.17], ["Al", 1.14]], "Al_at_the_top": {"neighbours_A": {"Al": [2.41, 2.45, 2.49, 2.49, 2.8], "Sc": [2.63, 2.93, 2.93]}, "next_atom_beyond_those_A": 3.27, "Voronoi_volume_A3": 14.9}, "top_over_its_two_ends_eV": {"r²SCAN": [0.66, 0.2]}, "top_over_the_lowest_form_eV": {"r²SCAN": 0.66}}, {"hop": 2, "between_forms": ["A", "C"], "atoms_that_move_A": [["Al", 2.39], ["Sc", 2.14], ["Al", 1.23]], "Al_at_the_top": {"neighbours_A": {"Al": [2.5, 2.5, 2.51, 2.51, 2.57], "Sc": [2.76]}, "next_atom_beyond_those_A": 3.42, "Voronoi_volume_A3": 16.1}, "top_over_its_two_ends_eV": {"r²SCAN": [0.8, 0.54]}, "top_over_the_lowest_form_eV": {"r²SCAN": 0.8}}], "lowest_route_in_any_direction": {"hops_in_a_repeat": 4, "repeat_A": 4.09, "highest_hop": 2, "migration_barrier_eV": {"r²SCAN": 0.8, "PBEsol": 0.82, "RPBE": 0.79}}}], "at_the_boundary": [{"defect": "the Sc interstitial", "searched": {"PET-MAD": {"starts": 193, "forms": 36, "paths": 1222}, "r²SCAN": {"forms": 12, "paths": 16, "further_tops_looked_at": 10}}, "forms": [{"form": "A", "antisites": ["Sc on Al"], "atoms_between_sites": ["Al", "Al"], "Sc_atom_farthest_off_a_site": {"height_A": 2.36, "neighbours_A": {"Al": [2.81, 2.83, 2.83, 2.93, 3.09, 3.09, 3.09, 3.18, 3.18, 3.37, 3.64], "Sc": [3.24, 3.24, 3.28, 3.28]}, "next_atom_beyond_those_A": 4.15, "Voronoi_volume_A3": 19.9, "from_the_nearest_Sc_site_A": 2.84}, "host_atoms_well_off_their_sites": 3, "over_the_lowest_form_eV": {"r²SCAN": 0.0}}, {"form": "B", "antisites": ["Sc on Al"], "atoms_between_sites": ["Al"], "Sc_atom_farthest_off_a_site": {"height_A": 1.92, "neighbours_A": {"Al": [2.75, 2.85, 2.85, 2.9, 2.9, 2.95, 2.95, 2.99, 2.99], "Sc": [3.04, 3.08, 3.33, 3.47]}, "next_atom_beyond_those_A": 3.98, "Voronoi_volume_A3": 18.3, "from_the_nearest_Sc_site_A": 2.94}, "host_atoms_well_off_their_sites": 2, "over_the_lowest_form_eV": {"r²SCAN": 0.63}}, {"form": "C", "antisites": ["Sc on Al"], "atoms_between_sites": ["Al", "Al"], "Sc_atom_farthest_off_a_site": {"height_A": 0.19, "neighbours_A": {"Al": [2.62, 2.68, 2.75, 2.77, 2.83, 2.93, 2.95], "Sc": [3.07, 3.31]}, "next_atom_beyond_those_A": 3.36, "Voronoi_volume_A3": 18.5, "from_the_nearest_Sc_site_A": 2.85}, "host_atoms_well_off_their_sites": 3, "over_the_lowest_form_eV": {"r²SCAN": 0.77}}, {"form": "D", "antisites": ["Sc on Al"], "atoms_between_sites": ["Al", "Al"], "Sc_atom_farthest_off_a_site": {"height_A": 2.05, "neighbours_A": {"Al": [2.66, 2.81, 2.84, 2.84, 2.84, 2.88, 2.9, 2.93], "Sc": [2.94, 3.02]}, "next_atom_beyond_those_A": 3.38, "Voronoi_volume_A3": 17.8, "from_the_nearest_Sc_site_A": 2.8}, "host_atoms_well_off_their_sites": 3, "over_the_lowest_form_eV": {"r²SCAN": 0.89}}, {"form": "E", "antisites": ["Sc on Al"], "atoms_between_sites": ["Al"], "Sc_atom_farthest_off_a_site": {"height_A": 0.16, "neighbours_A": {"Al": [2.64, 2.67, 2.69, 2.71, 2.78, 2.93, 3.07], "Sc": [3.01, 3.2]}, "next_atom_beyond_those_A": 3.37, "Voronoi_volume_A3": 18.4, "from_the_nearest_Sc_site_A": 2.78}, "host_atoms_well_off_their_sites": 2, "over_the_lowest_form_eV": {"r²SCAN": 1.0}}, {"form": "F", "antisites": ["Sc on Al"], "atoms_between_sites": ["Al", "Al", "Al", "Al", "Sc"], "Sc_atom_farthest_off_a_site": {"height_A": 0.9, "neighbours_A": {"Al": [2.84, 2.86, 2.96, 2.98, 3.04, 3.06, 3.13, 3.15, 3.37], "Sc": [3.15, 3.16, 3.25, 3.29]}, "next_atom_beyond_those_A": 3.76, "Voronoi_volume_A3": 20.8, "from_the_nearest_Sc_site_A": 2.62}, "host_atoms_well_off_their_sites": 5, "over_the_lowest_form_eV": {"r²SCAN": 1.14}}, {"form": "G", "antisites": ["Sc on Al"], "atoms_between_sites": ["Al", "Al"], "Sc_atom_farthest_off_a_site": {"height_A": 0.92, "neighbours_A": {"Al": [2.76, 2.76, 2.84, 2.89, 2.89, 3.03, 3.15], "Sc": [3.02, 3.03, 3.13, 3.13]}, "next_atom_beyond_those_A": 3.51, "Voronoi_volume_A3": 18.9, "from_the_nearest_Sc_site_A": 2.72}, "host_atoms_well_off_their_sites": 3, "over_the_lowest_form_eV": {"r²SCAN": 1.3}}, {"form": "H", "atoms_between_sites": ["Al", "Al", "Sc"], "Sc_atom_farthest_off_a_site": {"height_A": 0.26, "neighbours_A": {"Al": [2.63, 2.94, 2.94, 2.98, 2.98, 3.09, 3.12, 3.21, 3.36], "Sc": [2.91, 2.96, 3.0]}, "next_atom_beyond_those_A": 3.82, "Voronoi_volume_A3": 19.2, "from_the_nearest_Sc_site_A": 2.44, "moment_muB": 0.43}, "host_atoms_well_off_their_sites": 3, "over_the_lowest_form_eV": {"r²SCAN": 1.47}}, {"form": "I", "atoms_between_sites": ["Al", "Al", "Sc"], "Sc_atom_farthest_off_a_site": {"height_A": 0.9, "neighbours_A": {"Al": [2.75, 2.84, 2.9, 3.01, 3.02, 3.14, 3.15, 3.47], "Sc": [3.06, 3.11, 3.3, 3.38]}, "next_atom_beyond_those_A": 3.79, "Voronoi_volume_A3": 21.2, "from_the_nearest_Sc_site_A": 2.69}, "host_atoms_well_off_their_sites": 3, "over_the_lowest_form_eV": {"r²SCAN": 1.7}}, {"form": "J", "atoms_between_sites": ["Al", "Al", "Al", "Sc"], "Sc_atom_farthest_off_a_site": {"height_A": 0.84, "neighbours_A": {"Al": [2.77, 2.86, 3.03, 3.03, 3.05, 3.08, 3.11], "Sc": [3.08, 3.14, 3.32, 3.46]}, "next_atom_beyond_those_A": 3.59, "Voronoi_volume_A3": 22.1, "from_the_nearest_Sc_site_A": 2.66}, "host_atoms_well_off_their_sites": 4, "over_the_lowest_form_eV": {"r²SCAN": 1.88}}], "main_hops": [{"hop": 1, "between_forms": ["C", "E"], "atoms_that_move_A": [["Al", 1.5]], "Al_at_the_top": {"height_A": 0.26, "neighbours_A": {"Al": [2.57, 2.57, 2.61, 2.66, 2.69, 2.86, 3.08], "Sc": [2.88, 3.18]}, "next_atom_beyond_those_A": 3.53, "Voronoi_volume_A3": 17.7}, "top": "Its higher end, as no barrier was found between the two.", "top_over_its_two_ends_eV": {"r²SCAN": [0.24, 0.0]}, "top_over_the_lowest_form_eV": {"r²SCAN": 1.01}}, {"hop": 2, "between_forms": ["E", "H"], "atoms_that_move_A": [["Sc", 1.63], ["Al", 1.48], ["Al", 0.87]], "Sc_at_the_top": {"height_A": 0.26, "neighbours_A": {"Al": [2.63, 2.94, 2.94, 2.98, 2.98, 3.09, 3.12, 3.21, 3.36], "Sc": [2.91, 2.96, 3.0]}, "next_atom_beyond_those_A": 3.82, "Voronoi_volume_A3": 19.2, "moment_muB": 0.42}, "top": "Its higher end, as no barrier was found between the two.", "top_over_its_two_ends_eV": {"r²SCAN": [0.48, 0.0]}, "top_over_the_lowest_form_eV": {"r²SCAN": 1.48}}, {"hop": 3, "between_forms": ["E", "H"], "atoms_that_move_A": [["Al", 1.64], ["Sc", 1.63], ["Al", 1.02]], "Al_at_the_top": {"height_A": 0.06, "neighbours_A": {"Al": [2.51, 2.55, 2.6, 2.64, 3.09], "Sc": [2.82, 3.05, 3.08]}, "next_atom_beyond_those_A": 3.24, "Voronoi_volume_A3": 17.7, "moment_muB": 0.01}, "top_over_its_two_ends_eV": {"r²SCAN": [0.51, 0.04]}, "top_over_the_lowest_form_eV": {"r²SCAN": 1.52}}, {"hop": 4, "between_forms": ["I", "G"], "atoms_that_move_A": [["Al", 1.83], ["Al", 1.5]], "Al_at_the_top": {"height_A": 0.46, "neighbours_A": {"Al": [2.58, 2.64, 2.68, 2.7, 3.08, 3.11], "Sc": [2.67, 2.73, 2.81, 2.99]}, "next_atom_beyond_those_A": 3.78, "Voronoi_volume_A3": 16.7}, "top_over_its_two_ends_eV": {"r²SCAN": [0.01, 0.42]}, "top_over_the_lowest_form_eV": {"r²SCAN": 1.71}}, {"hop": 5, "between_forms": ["F", "C"], "atoms_that_move_A": [["Al", 2.63], ["Sc", 2.19], ["Al", 1.7]], "Al_at_the_top": {"height_A": 0.96, "neighbours_A": {"Al": [2.5, 2.59, 2.75], "Sc": [2.52, 2.59, 2.89]}, "next_atom_beyond_those_A": 3.25, "Voronoi_volume_A3": 18.1}, "top_over_its_two_ends_eV": {"r²SCAN": [0.71, 1.09]}, "top_over_the_lowest_form_eV": {"r²SCAN": 1.86}}, {"hop": 6, "between_forms": ["J", "F"], "atoms_that_move_A": [["Al", 1.86]], "Al_at_the_top": {"height_A": 0.08, "neighbours_A": {"Al": [2.58, 2.61, 2.62, 2.64, 2.83, 3.17], "Sc": [2.86, 3.13]}, "next_atom_beyond_those_A": 3.27, "Voronoi_volume_A3": 18.9}, "top_over_its_two_ends_eV": {"r²SCAN": [0.01, 0.75]}, "top_over_the_lowest_form_eV": {"r²SCAN": 1.89}}, {"hop": 7, "between_forms": ["J", "I"], "atoms_that_move_A": [["Al", 1.64]], "Al_at_the_top": {"height_A": 0.15, "neighbours_A": {"Al": [2.56, 2.56, 2.59, 2.78, 2.86, 3.14], "Sc": [2.78, 2.86, 3.12]}, "next_atom_beyond_those_A": 3.39, "Voronoi_volume_A3": 17.4}, "top_over_its_two_ends_eV": {"r²SCAN": [0.06, 0.24]}, "top_over_the_lowest_form_eV": {"r²SCAN": 1.94}}, {"hop": 8, "between_forms": ["C", "E"], "atoms_that_move_A": [["Sc", 2.82], ["Sc", 2.75], ["Al", 2.54], ["Al", 2.29], ["Al", 1.92]], "Sc_at_the_top": {"height_A": 0.55, "neighbours_A": {"Al": [2.69, 2.7, 2.71, 2.76, 2.79, 3.03, 3.04, 3.3, 3.35], "Sc": [2.7, 3.07, 3.23]}, "next_atom_beyond_those_A": 3.89, "Voronoi_volume_A3": 17.6, "moment_muB": 0.31}, "top_over_its_two_ends_eV": {"r²SCAN": [1.89, 1.66]}, "top_over_the_lowest_form_eV": {"r²SCAN": 2.66}}], "lowest_route_along_[001]": {"hops_in_a_repeat": 12, "repeat_A": {"[001]": 4.09, "[1-20]": 0.0}, "highest_hop": 7, "migration_barrier_eV": {"r²SCAN": 1.94, "PBEsol": 1.73, "RPBE": 1.69}}, "lowest_route_along_[1-20]": {"hops_in_a_repeat": 8, "repeat_A": {"[001]": 0.0, "[1-20]": 9.14}, "highest_hop": 8, "migration_barrier_eV": {"r²SCAN": 2.66, "PBEsol": 2.45, "RPBE": 2.39}}}], "result": {"in the perfect crystal": {"migration_barrier_eV": {"r²SCAN": 0.8, "PBEsol": 0.82, "RPBE": 0.79}}, "along [001]": {"migration_barrier_eV": {"r²SCAN": 1.94, "PBEsol": 1.73, "RPBE": 1.69}}, "along [1-20]": {"migration_barrier_eV": {"r²SCAN": 2.66, "PBEsol": 2.45, "RPBE": 2.39}}, "segregation_energy_eV_negative_if_bound": {"r²SCAN": -3.6, "PBEsol": -3.77, "RPBE": -3.3}, "easiest_top_over_the_lowest_state_in_the_perfect_crystal_eV": {"r²SCAN": -1.65, "PBEsol": -2.04, "RPBE": -1.6}, "easiest_direction_less_the_perfect_crystal_eV": {"r²SCAN": 1.14, "PBEsol": 0.92, "RPBE": 0.91}, "agreement": "The methods agree on the sign. In r²SCAN, PBEsol and RPBE the migration barrier is higher along the boundary. They span 0.23 eV, or 20% of the largest.", "with_the_segregation_energy_counted": {"about": "That difference plus the segregation energy is the change in the activation energy of the flux that this defect carries, while it's dilute and in equilibrium with the perfect crystal. A strongly bound one soon fills its sites, and then gains less. Another defect may carry more.", "easiest_direction_less_the_perfect_crystal_eV": {"r²SCAN": -2.45, "PBEsol": -2.85, "RPBE": -2.39}, "agreement": "The methods agree on the sign. In r²SCAN, PBEsol and RPBE that flux has a lower activation energy along the boundary. They span 0.46 eV, or 16% of the largest."}, "log10_rates": {"about": "The common logarithm of (kT/h) exp(−E/kT), per second, with that migration barrier as E. The prefactor is assumed, and entropies and correlation are left out, so it may be off by a few powers of ten. It's for a defect that is already there.", "at_100_C": {"easiest direction": {"r²SCAN": -13.3, "PBEsol": -10.5, "RPBE": -9.9, "spread": 3.4}, "perfect crystal": {"r²SCAN": 2.1, "PBEsol": 1.8, "RPBE": 2.2, "spread": 0.4}}, "at_400_C": {"easiest direction": {"r²SCAN": -1.4, "PBEsol": 0.2, "RPBE": 0.5, "spread": 1.9}, "perfect crystal": {"r²SCAN": 7.2, "PBEsol": 7.0, "RPBE": 7.2, "spread": 0.2}}}}, "structures": {"of": "the Sc interstitial, at the boundary, relaxed in r²SCAN", "cell_A": [[12.2598, 0.0, 0.0], [0.0, 9.1379, 0.0], [0.0, 0.0, 26.415]], "boundary_at_z_A": 13.21, "symbols": "Al Al Al Al Al Al Al Al Al Al Al Al Al Al Al Al Al Al Sc Sc Sc Sc Sc Sc Al Al Al Al Al Al Al Al Al Al Al Al Al Al Al Al Al Al Al Al Al Al Al Al Al Al Al Al Al Al Al Al Al Al Al Al Al Al Al Al Al Al Al Al Al Al Al Al Al Al Al Al Al Al Al Al Al Al Al Al Al Al Al Al Al Al Al Al Al Al Al Al Al Al Al Al Al Al Al Al Al Al Al Al Al Al Al Al Al Al Al Al Al Al Al Al Al Al Al Al Al Al Al Al Al Al Al Al Sc Sc Sc Sc Sc Sc Sc Sc Sc Sc Sc Sc Sc Sc Sc Sc Sc Sc Sc Sc Sc Sc Sc Sc Sc Sc Sc Sc Sc Sc Sc Sc Sc Sc Sc Sc Sc", "lowest_form_A": [[2.04, 1.54, 0.22], [2.04, 4.02, 1.26], [0.0, 2.27, 1.93], [0.0, 6.84, 24.49], [2.04, 8.59, 25.15], [2.04, 6.11, 26.2], [6.13, 1.54, 0.22], [6.13, 4.02, 1.26], [4.09, 2.27, 1.93], [4.09, 6.84, 24.49], [6.13, 8.59, 25.15], [6.13, 6.11, 26.2], [10.22, 1.54, 0.22], [10.22, 4.02, 1.26], [8.17, 2.27, 1.93], [8.17, 6.84, 24.49], [10.22, 8.59, 25.15], [10.22, 6.11, 26.2], [0.0, 8.48, 0.87], [0.0, 3.91, 25.54], [4.09, 8.48, 0.87], [4.09, 3.91, 25.54], [8.17, 8.48, 0.87], [8.17, 3.91, 25.54], [2.04, 6.93, 2.25], [2.04, 0.47, 2.85], [-0.0, 7.81, 3.83], [2.04, 3.21, 3.88], [2.04, 5.94, 4.8], [2.04, 8.71, 5.64], [-0.01, 4.13, 5.7], [2.04, 2.3, 6.58], [-0.02, 0.47, 7.52], [2.04, 5.06, 7.54], [2.03, 7.82, 8.36], [2.06, 1.38, 9.29], [-0.0, 5.91, 9.42], [2.06, 4.2, 10.31], [2.11, 6.91, 10.91], [-0.55, 3.17, 13.46], [2.1, 0.54, 11.93], [2.18, 3.03, 12.98], [2.17, 7.59, 13.45], [2.07, 5.1, 14.52], [0.02, 6.88, 15.16], [2.03, 2.22, 15.47], [2.08, 8.66, 16.12], [0.0, 1.33, 17.06], [2.05, 5.92, 17.12], [2.04, 3.2, 18.04], [2.04, 0.45, 18.87], [-0.01, 5.02, 18.92], [2.03, 6.84, 19.82], [-0.0, 8.67, 20.72], [2.04, 4.11, 20.78], [2.04, 1.35, 21.61], [2.04, 7.76, 22.54], [-0.0, 3.22, 22.59], [2.04, 5.03, 23.56], [2.04, 2.35, 24.16], [6.14, 6.93, 2.25], [6.14, 0.47, 2.86], [4.08, 7.81, 3.82], [6.13, 3.21, 3.88], [6.14, 5.94, 4.8], [6.14, 8.7, 5.64], [4.08, 4.14, 5.68], [6.13, 2.3, 6.58], [4.09, 0.49, 7.45], [6.13, 5.06, 7.54], [6.15, 7.82, 8.36], [6.12, 1.38, 9.29], [4.09, 5.96, 9.32], [6.11, 4.2, 10.31], [6.06, 6.91, 10.91], [4.08, 2.32, 11.19], [6.06, 0.54, 11.93], [5.99, 3.03, 12.98], [6.01, 7.59, 13.45], [6.11, 5.1, 14.51], [4.09, 6.83, 15.23], [6.14, 2.22, 15.47], [6.1, 8.66, 16.12], [4.09, 1.34, 17.07], [6.13, 5.92, 17.12], [6.14, 3.2, 18.04], [6.13, 0.45, 18.87], [4.09, 5.01, 18.94], [6.14, 6.84, 19.82], [4.09, 8.68, 20.73], [6.14, 4.11, 20.77], [6.13, 1.35, 21.61], [6.13, 7.76, 22.54], [4.09, 3.22, 22.59], [6.13, 5.03, 23.56], [6.13, 2.35, 24.16], [10.22, 6.93, 2.26], [10.22, 0.47, 2.86], [8.18, 7.81, 3.83], [10.21, 3.21, 3.88], [10.22, 5.94, 4.83], [10.22, 8.7, 5.66], [8.18, 4.13, 5.7], [10.22, 2.31, 6.61], [8.19, 0.47, 7.52], [10.22, 5.03, 7.67], [10.22, 7.82, 8.43], [10.22, 1.42, 9.33], [8.18, 5.91, 9.42], [0.24, 2.29, 11.18], [10.22, 6.73, 10.93], [7.93, 2.29, 11.18], [10.22, 1.17, 12.25], [8.72, 3.18, 13.45], [10.22, 7.8, 13.26], [10.22, 5.18, 14.27], [8.15, 6.88, 15.16], [10.22, 2.14, 15.36], [10.22, 8.66, 16.07], [8.17, 1.33, 17.06], [10.22, 5.93, 17.06], [10.22, 3.19, 17.99], [10.22, 0.44, 18.86], [8.18, 5.02, 18.92], [10.22, 6.84, 19.81], [8.18, 8.67, 20.71], [10.22, 4.11, 20.76], [10.22, 1.35, 21.61], [10.22, 7.76, 22.54], [8.18, 3.22, 22.59], [10.21, 5.03, 23.56], [10.22, 2.35, 24.16], [-0.0, 5.04, 2.97], [-0.01, 1.4, 4.74], [-0.02, 6.87, 6.61], [0.04, 3.19, 8.43], [-0.06, 8.7, 10.33], [0.19, 5.67, 12.43], [0.14, 0.48, 14.18], [-0.03, 4.11, 16.17], [-0.0, 7.74, 17.95], [-0.01, 2.28, 19.82], [-0.0, 5.95, 21.68], [-0.0, 0.45, 23.44], [4.09, 5.04, 2.96], [4.09, 1.4, 4.73], [4.09, 6.88, 6.57], [4.08, 3.22, 8.43], [4.08, 8.74, 10.14], [4.09, 5.28, 12.32], [4.08, 0.66, 14.12], [4.09, 4.08, 16.22], [4.09, 7.74, 18.01], [4.09, 2.28, 19.83], [4.09, 5.95, 21.67], [4.09, 0.46, 23.45], [8.18, 5.04, 2.97], [8.18, 1.4, 4.74], [8.18, 6.87, 6.61], [8.13, 3.19, 8.43], [8.23, 8.7, 10.34], [7.99, 5.67, 12.43], [8.04, 0.48, 14.18], [8.21, 4.11, 16.17], [8.17, 7.74, 17.95], [8.18, 2.28, 19.82], [8.18, 5.95, 21.68], [8.18, 0.46, 23.44], [10.22, 3.93, 10.85]], "top_of_the_easiest_route_A": [[2.04, 1.54, 0.22], [2.04, 4.02, 1.26], [0.0, 2.27, 1.93], [0.0, 6.84, 24.49], [2.04, 8.59, 25.15], [2.04, 6.11, 26.2], [6.13, 1.54, 0.22], [6.13, 4.02, 1.26], [4.09, 2.27, 1.93], [4.09, 6.84, 24.49], [6.13, 8.59, 25.15], [6.13, 6.11, 26.2], [10.22, 1.54, 0.22], [10.22, 4.02, 1.26], [8.17, 2.27, 1.93], [8.17, 6.84, 24.49], [10.22, 8.59, 25.15], [10.22, 6.11, 26.2], [0.0, 8.48, 0.87], [0.0, 3.91, 25.54], [4.09, 8.48, 0.87], [4.09, 3.91, 25.54], [8.17, 8.48, 0.87], [8.17, 3.91, 25.54], [2.04, 6.95, 2.24], [2.03, 0.48, 2.85], [-0.0, 7.83, 3.82], [2.03, 3.23, 3.86], [2.03, 5.97, 4.79], [2.02, 8.73, 5.62], [-0.02, 4.16, 5.68], [2.02, 2.33, 6.58], [-0.01, 0.52, 7.53], [2.03, 5.08, 7.53], [2.0, 7.85, 8.37], [2.0, 1.44, 9.33], [0.0, 6.0, 9.35], [2.06, 4.14, 10.36], [2.11, 6.83, 10.94], [-0.07, 3.03, 13.66], [4.02, -1.29, 12.47], [-0.17, 2.48, 11.15], [1.7, 7.62, 13.43], [1.98, 4.89, 14.34], [-0.02, 6.75, 15.24], [2.02, 2.19, 15.25], [2.05, 8.63, 16.13], [0.06, 1.3, 17.13], [2.05, 5.88, 17.05], [2.06, 3.15, 18.02], [2.06, 0.4, 18.91], [0.02, 4.99, 18.96], [2.06, 6.81, 19.82], [0.01, 8.65, 20.74], [2.05, 4.09, 20.78], [2.05, 1.33, 21.62], [2.05, 7.75, 22.54], [0.01, 3.21, 22.61], [2.05, 5.01, 23.56], [2.05, 2.35, 24.17], [6.13, 6.95, 2.24], [6.13, 0.48, 2.85], [4.08, 7.83, 3.8], [6.13, 3.23, 3.86], [6.13, 5.97, 4.78], [6.13, 8.73, 5.61], [4.08, 4.16, 5.66], [6.13, 2.33, 6.56], [4.06, 0.53, 7.39], [6.12, 5.08, 7.5], [6.13, 7.83, 8.33], [6.15, 1.43, 9.25], [4.08, 5.95, 9.29], [6.14, 4.2, 10.26], [6.05, 6.9, 10.95], [4.29, 2.4, 11.09], [6.06, 0.46, 11.94], [6.22, 2.95, 13.0], [6.31, 7.51, 13.56], [6.17, 5.03, 14.51], [4.05, 6.76, 15.08], [6.21, 2.2, 15.54], [6.18, 8.61, 16.18], [4.08, 1.33, 17.11], [6.15, 5.88, 17.11], [6.14, 3.18, 18.07], [6.14, 0.42, 18.9], [4.09, 4.99, 18.91], [6.13, 6.81, 19.83], [4.09, 8.65, 20.72], [6.13, 4.09, 20.79], [6.13, 1.33, 21.62], [6.13, 7.75, 22.55], [4.09, 3.21, 22.6], [6.13, 5.02, 23.57], [6.13, 2.35, 24.17], [10.22, 6.95, 2.25], [10.22, 0.49, 2.85], [8.17, 7.83, 3.81], [10.21, 3.23, 3.87], [10.21, 5.97, 4.8], [10.21, 8.73, 5.65], [8.17, 4.16, 5.67], [10.21, 2.33, 6.6], [8.19, 0.51, 7.48], [10.21, 5.09, 7.56], [10.23, 7.86, 8.39], [10.2, 1.44, 9.37], [8.14, 5.98, 9.33], [10.14, 4.18, 10.36], [10.18, 6.82, 10.89], [8.09, 2.31, 11.11], [10.18, 0.81, 12.15], [9.06, 3.04, 13.36], [10.17, 7.57, 13.37], [10.28, 5.03, 14.42], [8.23, 6.78, 15.24], [10.26, 2.13, 15.47], [10.19, 8.6, 16.19], [8.19, 1.29, 17.14], [10.22, 5.87, 17.13], [10.22, 3.15, 18.07], [10.23, 0.41, 18.92], [8.18, 4.98, 18.95], [10.23, 6.81, 19.85], [8.18, 8.65, 20.74], [10.23, 4.09, 20.8], [10.23, 1.33, 21.63], [10.22, 7.75, 22.55], [8.18, 3.21, 22.61], [10.22, 5.02, 23.57], [10.22, 2.35, 24.17], [-0.01, 5.06, 2.95], [-0.01, 1.42, 4.74], [-0.01, 6.91, 6.58], [-0.02, 3.28, 8.41], [-0.0, 8.76, 10.38], [-0.04, 5.45, 12.27], [-0.1, 0.35, 14.38], [-0.0, 4.06, 16.28], [0.01, 7.7, 17.99], [0.01, 2.25, 19.85], [0.01, 5.93, 21.7], [0.01, 0.45, 23.46], [4.08, 5.06, 2.94], [4.08, 1.42, 4.71], [4.07, 6.91, 6.56], [4.08, 3.24, 8.36], [4.07, 8.82, 9.99], [4.14, 5.03, 12.3], [4.28, 0.58, 14.38], [4.08, 4.05, 16.16], [4.09, 7.71, 17.93], [4.09, 2.26, 19.85], [4.09, 5.93, 21.68], [4.09, 0.44, 23.45], [8.18, 5.06, 2.94], [8.18, 1.42, 4.73], [8.17, 6.91, 6.58], [8.17, 3.25, 8.4], [8.17, 8.71, 10.24], [8.11, 5.44, 12.32], [8.14, 0.48, 14.23], [8.24, 4.04, 16.2], [8.18, 7.7, 18.01], [8.18, 2.26, 19.87], [8.18, 5.93, 21.69], [8.18, 0.45, 23.45], [2.08, 1.29, 12.34]]}, "notes_on_the_results": {"doubts": ["For the Sc interstitial, at the boundary: its lowest form has an atom on another element's site, and might come apart.", "For the Sc interstitial, at the boundary: its route along [001] passes a form with an atom on another element's site, and such routes weren't sought systematically.", "For the Sc interstitial, at the boundary: its route along [1-20] passes a form with an atom on another element's site, and such routes weren't sought systematically.", "For the Sc interstitial, at the boundary: its highest hop along [1-20] moves 5 atoms at once, by 12.3 Å in all, in a cell only 9.1 Å wide, so its barrier may depend on that width.", "For the Sc interstitial, in the perfect crystal: its lowest form has an atom on another element's site, and might come apart.", "For the Sc interstitial, in the perfect crystal: its route in any direction passes a form with an atom on another element's site, and such routes weren't sought systematically."]}, "run_times": ["search for forms and paths on the learned potential PET-MAD (169 atoms): 10,949 s on 16 vCPUs (AMD EPYC).", "r²SCAN relaxations of forms, paths and saddles in the DFT code, 46 runs (109 to 169 atoms): 77 to 2,111 s each on 8 vCPUs (AMD EPYC, AMD EPYC 9755, Intel Xeon).", "search for forms and paths on the learned potential PET-MAD, 15 runs (109 to 169 atoms): 2 to 2,661 s each on 8 vCPUs (AMD EPYC, Intel Xeon).", "r²SCAN single point, with a search for lower electronic states, in the DFT code, 19 runs (168 to 169 atoms): 334 to 1,671 s each on 16 vCPUs (AMD EPYC, Intel Xeon).", "PBEsol stresses of the perfect crystal, for its lattice, in the DFT code (4 atoms): 5 s on 16 vCPUs (AMD EPYC).", "PBEsol single point, with a search for lower electronic states, in the DFT code, 4 runs (169 atoms): 220 to 279 s each on 16 vCPUs (AMD EPYC, Intel Xeon).", "RPBE stresses of the perfect crystal, for its lattice, in the DFT code (4 atoms): 5 s on 16 vCPUs (AMD EPYC).", "RPBE single point, with a search for lower electronic states, in the DFT code, 4 runs (169 atoms): 243 to 1,114 s each on 16 vCPUs (Intel Xeon).", "PBEsol single point, with a search for lower electronic states, in the DFT code (168 atoms): 15 s on one H200.", "RPBE single point, with a search for lower electronic states, in the DFT code (168 atoms): 15 s on one H200.", "r²SCAN single point, with a search for lower electronic states, in the DFT code, 11 runs (108 to 109 atoms): 149 to 804 s each on 8 vCPUs (AMD EPYC, Intel Xeon).", "PBEsol single point, with a search for lower electronic states, in the DFT code, 3 runs (108 to 109 atoms): 85 to 139 s each on 8 vCPUs (AMD EPYC, Intel Xeon).", "RPBE single point, with a search for lower electronic states, in the DFT code, 3 runs (108 to 109 atoms): 95 to 121 s each on 8 vCPUs (AMD EPYC)."]}